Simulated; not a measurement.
{"formula": "Cm2O2(CO3)", "space_group": "Cmcm", "property": "magnetic ground state among collinear orders", "method": {"name": "r²SCAN", "program": "dft", "known_error": "On compounds of Ce, Yb and the actinides in our tests, it told rightly whether a magnet has a net moment or is an antiferromagnet in 29 of 41, and gave moments to 30 of 43 that have no magnetic order."}, "notes": ["The moments are spins alone, and a site's is that within a sphere whose radius is about 0.4 of its atom's shortest bond.", "The values with spin–orbit coupling rest on a further run, with no atom moved and the spins started along c. All the others leave it out.", "Nearly all the compounds of Cm from which the hull is built are copies of like elements' compounds, so a missing competing phase is likelier than usual.", "The gap in r²SCAN is typically 20 to 30% too narrow, by our tests.", "With spin–orbit coupling a gap in r²SCAN is usually too narrow, so it needn't be nearer the real one than the gap without."], "caution": "Some of these results are doubtful; see the notes after them.", "values": {"magnetic_order": "antiferromagnetic", "kind_of_order_is_decided_in_this_method": true, "net_moment_μB_per_formula_unit": 0.0, "site_moments_μB": {"Cm": [6.42, -6.42]}, "with_spin_orbit": {"sizes_of_spin_moments_μB": {"Cm": 6.24}}, "without_it_on_the_same_k_points": {"sizes_of_spin_moments_μB": {"Cm": 6.42}}, "list_of_orders": [{"order": "the ground state's order (spins opposed in 2/3 of the Cm–Cm pairs at 3.73 Å, all at 3.89 Å and all at 4.86 Å)", "energy_meV_per_magnetic_atom": -16.3}, {"order": "spins opposed in 2/3 of the Cm–Cm pairs at 3.73 Å, all at 3.89 Å and none at 4.86 Å", "energy_meV_per_magnetic_atom": -15.5}, {"order": "spins opposed in all of the Cm–Cm pairs at 3.73 Å, none at 3.89 Å and all at 4.86 Å", "energy_meV_per_magnetic_atom": -15.3}, {"order": "spins opposed in 2/3 of the Cm–Cm pairs at 3.73 Å, none at 3.89 Å and all at 4.86 Å", "energy_meV_per_magnetic_atom": -14.9}, {"order": "parallel spins", "energy_meV_per_magnetic_atom": 0}]}, "structure": {"cell": {"a": 3.893, "b": 7.035, "c": 15.606}, "sites": [["Cm", "8f", 0, 0.164, 0.0943], ["C", "4c", 0, 0.4298, 0.25], ["O", "4c", 0, 0.2492, 0.25], ["O", "8f", 0, 0.1642, 0.5575], ["O", "8f", 0, 0.4833, 0.6772]], "relaxed_in": "r²SCAN", "starting_structure": "a guess, made by putting other elements into another crystal's structure, with its cell estimated from like compounds, by learned potentials and a fit to DFT's volumes"}, "ground_state": {"method": "r²SCAN", "program": "dft", "energy_above_hull_meV_per_atom": 0}, "notes_on_the_results": {"notes": ["By their coarse meshes of k-points, the list's energies can be several meV off.", "Spins are opposed in 2/3 of the Cm–Cm pairs at 3.73 Å and in all at 3.89 Å. The pairs that O bridges at over 140° are Cm–O–Cm at 4.86 Å (152°), all opposed.", "This is the lowest state found from 13 collinear starts. The list's distances and energies, per Cm, are from rougher runs with fewer k-points, on the structure relaxed from parallel spins. With the full k-points, and relaxed only where that promised a gain, this state lies 16.3 meV per Cm below parallel spins. Relaxing this order promised next to no gain, so its structure is the one to which the parallel start relaxed. The list leaves out further states, from −14.2 up.", "The ground state's band edges weren't searched for again with spin–orbit coupling, so its gap with that may be too wide."]}}